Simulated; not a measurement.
{"title": "Ordered monolayers of R–OH (R = 1H,1H,2H,2H-perfluorodecyl) on bare RuAl(110)", "method": "Plane-wave PAW DFT in VASP 6.6.1, at 0 K with no vibrations. rev-vdW-DF2 relaxed the structures, and r²SCAN+rVV10, optB88-vdW and BEEF-vdW are single points on those. The three vdW-DFs use VASP's recommended PAW datasets at 500 eV, and r²SCAN+rVV10 harder ones at 600 eV. The single points have real-space projectors, a dipole correction and on a metal a finer mesh of k-points than the relaxations. Smearing is Gaussian, of 0.15 eV on a metal and otherwise 0.03, and energies are extrapolated to none. At each density, rigid molecules with extended chains were packed from random starts, the learned potential PET-MAD-S with D3 relaxed and varied the best of those, and DFT relaxed the lowest few. The free molecule is the lowest of up to four conformers, with its chain extended.", "known_errors": "This kind of calculation missed our marks against measured monolayers, each of which was compared at its measured density, or else at the one with the lowest energy per molecule. For 33 layers the change of work function was off by 0.5 to 0.6 eV (69 to 87%, by the functional), mostly too negative, which is about as poor as guessing one value. Only 8 of those were measured from a clean face, and there rev-vdW-DF2 was off by 0.4 eV (56%). The tilts of 22 were off by 23° (109%), mostly too large. The thicknesses of 13 were off by 18%, and the densities of 18 by 19%, both mostly too small. The energies are unchecked. A second, harder search of 55 random layers found a packing over 0.1 eV lower for 3 of them, by up to 0.3 eV (16%). It moved their changes of work function, which depend strongly on the packing, by about 0.14 eV (12%) on average, and by up to 1.6 eV. Finer k-points moved 16 layers' energies by at most 0.02 eV (0.3% on average). The layer is a perfect crystal with at most three molecules in its cell, on a flat face. So small a cell can space the heads unevenly, which overstates a layer's crowding. A real layer has disordered chains, domains and pinholes, and may rebuild the face, as thiolates do on Cu, Ag and Au by binding adatoms. The search started from the stated form of the head, with acidic protons free to move, so another form may be lower. No barrier to forming the layer, or to its falling apart, was calculated. The energies leave out the entropy that a gas loses on binding, and any solvent, so they don't by themselves say which density forms. ", "face": {"name": "bare RuAl(110)", "made": "The slab was cut from the bulk crystal, with 4 atomic layers. The lowest 2 are held at the bulk's places. It keeps the lattice constants of r²SCAN+rVV10, and was relaxed again in each layer's own cell.", "caveat": "In r²SCAN+rVV10 this slab is slightly lower with weak magnetic moments, which may be an artefact of the functional."}, "molecule": {"formula": "C₁₀H₅F₁₇O", "smiles": "OCCC(F)(F)C(F)(F)C(F)(F)C(F)(F)C(F)(F)C(F)(F)C(F)(F)C(F)(F)F", "R": "1H,1H,2H,2H-perfluorodecyl"}, "equation": "R–OH → RO* + ½ H₂", "notation": "* marks what is on the face, and a negative energy is downhill from the clean face and the gas. A tilt is from the face's normal, and the thickness runs from the clean face's highest atom to each molecule's highest, both other than H, and is averaged over the cell's molecules. The change of work function is that of the vacuum level over the face, against that under the slab.", "layers": [{"molecules_per_nm²": 3.19, "area_per_molecule_Å²": 31.3, "molecules_in_the_cell": 2, "k_points": "4×8", "energy_of_the_equation_per_molecule_eV": {"rev-vdW-DF2": -1.71, "r²SCAN+rVV10": -1.88, "optB88-vdW": -2.25, "BEEF-vdW": -1.63}, "energy_per_area_in_rev-vdW-DF2_eV_per_nm²": -5.4, "change_of_work_function_eV": {"rev-vdW-DF2": -0.12, "r²SCAN+rVV10": -0.15, "optB88-vdW": -0.1, "BEEF-vdW": -0.04}, "work_function_of_the_clean_slab_eV": {"rev-vdW-DF2": 4.97, "r²SCAN+rVV10": 4.82, "optB88-vdW": 4.92, "BEEF-vdW": 4.91}, "tilt_of_each_tail_degrees": [38, 40], "thickness_Å": 12.7, "gauche_bonds_within_the_cell's_tails": 0, "each_molecule's_bonds_to_the_face_Å": ["O–Al 1.96, O–Al 1.99, O–Ru 2.35", "O–Al 1.96, O–Al 1.98, O–Ru 2.33"], "packings_relaxed_with_the_potential": 80, "DFT's_other_packings_above_it_eV_per_molecule": [0.11, 0.13]}, {"molecules_per_nm²": 2.66, "area_per_molecule_Å²": 37.6, "molecules_in_the_cell": 1, "k_points": "6×8", "energy_of_the_equation_per_molecule_eV": {"rev-vdW-DF2": -1.67, "r²SCAN+rVV10": -1.84, "optB88-vdW": -2.18, "BEEF-vdW": -1.57}, "energy_per_area_in_rev-vdW-DF2_eV_per_nm²": -4.5, "change_of_work_function_eV": {"rev-vdW-DF2": 0.26, "r²SCAN+rVV10": 0.23, "optB88-vdW": 0.27, "BEEF-vdW": 0.34}, "work_function_of_the_clean_slab_eV": {"rev-vdW-DF2": 4.94, "r²SCAN+rVV10": 4.81, "optB88-vdW": 4.91, "BEEF-vdW": 4.91}, "tilt_of_each_tail_degrees": [49], "thickness_Å": 11.5, "gauche_bonds_within_the_cell's_tails": 0, "each_molecule's_bonds_to_the_face_Å": ["O–Al 1.98, O–Al 1.99, O–Ru 2.31"], "packings_relaxed_with_the_potential": 65, "DFT's_other_packings_above_it_eV_per_molecule": [0.07, 0.24]}, {"molecules_per_nm²": 2.28, "area_per_molecule_Å²": 43.9, "molecules_in_the_cell": 2, "k_points": "4×5", "energy_of_the_equation_per_molecule_eV": {"rev-vdW-DF2": -1.68, "r²SCAN+rVV10": -1.83, "optB88-vdW": -2.15, "BEEF-vdW": -1.55}, "energy_per_area_in_rev-vdW-DF2_eV_per_nm²": -3.8, "change_of_work_function_eV": {"rev-vdW-DF2": -0.8, "r²SCAN+rVV10": -0.83, "optB88-vdW": -0.79, "BEEF-vdW": -0.72}, "work_function_of_the_clean_slab_eV": {"rev-vdW-DF2": 4.95, "r²SCAN+rVV10": 4.82, "optB88-vdW": 4.93, "BEEF-vdW": 4.92}, "tilt_of_each_tail_degrees": [57, 54], "thickness_Å": 10.4, "gauche_bonds_within_the_cell's_tails": 0, "each_molecule's_bonds_to_the_face_Å": ["O–Al 1.97, O–Al 1.99, O–Ru 2.38", "O–Al 2.00, O–Al 2.01, O–Ru 2.33"], "packings_relaxed_with_the_potential": 80, "DFT's_other_packings_above_it_eV_per_molecule": [0.03, 0.04]}], "between_the_densities": {"molecules_per_nm²_with_the_lowest_energy_per_molecule": {"rev-vdW-DF2": 3.19, "r²SCAN+rVV10": 3.19, "optB88-vdW": 3.19, "BEEF-vdW": 3.19}, "one_density_is_within_0.05_eV_of_the_lowest_in_every_method": true, "energy_of_each_added_molecule_eV": {"from 2.28 to 2.66 per nm²": {"rev-vdW-DF2": -1.7, "r²SCAN+rVV10": -1.9, "optB88-vdW": -2.4, "BEEF-vdW": -1.7}, "from 2.66 to 3.19 per nm²": {"rev-vdW-DF2": -1.9, "r²SCAN+rVV10": -2.1, "optB88-vdW": -2.6, "BEEF-vdW": -1.9}}, "note": "An added molecule's energy is a small difference between two layers, which magnifies their errors several times."}, "structure_of_one_layer": {"molecules_per_nm²": 3.19, "cell_Å": [[-8.93, 8.42, 0.0], [-2.977, -4.21, 0.0], [0.0, 0.0, 42.0]], "atoms_Å": ["Ru -2.98 2.10 1.00 held", "Al -4.47 4.21 1.00 held", "Ru -5.95 4.21 3.10 held", "Al -7.44 2.10 3.10 held", "Ru -8.92 2.11 5.26", "Al -7.47 4.23 5.18", "Ru -8.98 4.25 7.29", "Al -7.45 6.22 7.35", "Ru -8.93 6.31 1.00 held", "Al -1.49 0.00 1.00 held", "Ru -2.98 0.00 3.10 held", "Al -4.47 -2.10 3.10 held", "Ru -2.98 2.10 5.26", "Al -4.45 -0.02 5.18", "Ru -5.94 0.17 7.24", "Al -4.34 2.14 7.50", "Ru -2.98 -2.10 1.00 held", "Al -4.47 0.00 1.00 held", "Ru -5.95 0.00 3.10 held", "Al -4.47 2.10 3.10 held", "Ru -5.95 2.11 5.26", "Al -4.46 4.21 5.16", "Ru -5.96 4.02 7.22", "Al -7.56 2.06 7.48", "Ru -8.93 2.10 1.00 held", "Al -10.42 4.21 1.00 held", "Ru 0.00 0.00 3.10 held", "Al -1.49 -2.10 3.10 held", "Ru -2.98 -2.11 5.21", "Al -1.48 -0.01 5.18", "Ru -2.93 -0.03 7.27", "Al -4.44 -2.03 7.35", "Ru -5.95 2.10 1.00 held", "Al -7.44 4.21 1.00 held", "Ru -8.93 4.21 3.10 held", "Al -7.44 6.31 3.10 held", "Ru -8.93 6.32 5.22", "Al -10.42 4.22 5.18", "Ru -2.97 -4.22 7.28", "Al -1.49 -2.10 7.32", "O -2.80 1.80 8.73", "C -2.47 1.41 10.09", "C -3.68 1.30 11.01", "C -3.99 2.59 11.74", "F -4.42 3.58 10.87", "F -2.84 3.08 12.34", "C -5.07 2.41 12.86", "F -4.77 1.27 13.55", "F -6.28 2.24 12.23", "C -5.19 3.57 13.90", "F -4.04 3.58 14.65", "F -5.29 4.76 13.23", "C -6.43 3.44 14.86", "F -7.54 3.71 14.12", "F -6.50 2.16 15.32", "C -6.41 4.40 16.10", "F -5.30 4.14 16.84", "F -6.36 5.68 15.65", "C -7.66 4.24 17.06", "F -8.81 4.26 16.32", "F -7.56 3.04 17.69", "C -7.77 5.37 18.14", "F -8.10 6.54 17.53", "F -6.56 5.52 18.77", "C -8.83 5.10 19.26", "F -8.96 6.22 20.00", "F -10.04 4.80 18.72", "F -8.45 4.09 20.06", "H -1.97 0.43 10.03", "H -1.74 2.14 10.48", "H -3.48 0.53 11.77", "H -4.58 0.98 10.44", "O -9.05 2.42 8.72", "C -9.13 2.44 10.17", "C -10.36 3.23 10.61", "C -10.80 2.79 11.99", "F -9.77 2.92 12.89", "F -11.16 1.44 11.97", "C -12.03 3.57 12.56", "F -13.14 3.18 11.85", "F -11.84 4.91 12.32", "C -12.28 3.38 14.09", "F -12.18 2.05 14.38", "F -11.31 4.06 14.76", "C -13.69 3.88 14.60", "F -13.85 5.18 14.20", "F -14.65 3.11 14.00", "C -13.88 3.80 16.15", "F -13.80 2.48 16.53", "F -12.88 4.50 16.76", "C -15.25 4.36 16.68", "F -15.25 5.72 16.51", "F -16.27 3.83 15.95", "C -15.52 4.04 18.19", "F -14.38 4.21 18.93", "F -15.92 2.74 18.30", "C -16.63 4.93 18.84", "F -16.93 4.43 20.06", "F -16.22 6.20 18.99", "F -17.75 4.91 18.08", "H -9.17 1.39 10.51", "H -8.20 2.90 10.55", "H -11.20 3.03 9.92", "H -10.17 4.31 10.61"]}, "run_times": ["rev-vdW-DF2 relaxation of a molecule in VASP, with the learned potential PET-MAD-S choosing the steps, 2 runs (33 atoms): 599 to 876 s each on 32 vCPUs (AMD EPYC).", "single points of a molecule in VASP, in rev-vdW-DF2, optB88-vdW, BEEF-vdW (33 atoms): 692 s on 32 vCPUs (AMD EPYC).", "single points of a molecule in VASP, in r²SCAN+rVV10 (33 atoms): 335 s on 32 vCPUs (AMD EPYC).", "rev-vdW-DF2 relaxation of a molecule in VASP, with the learned potential PET-MAD-S choosing the steps (2 atoms): 160 s on 8 vCPUs (AMD EPYC).", "single points of a molecule in VASP, in rev-vdW-DF2, optB88-vdW, BEEF-vdW (2 atoms): 206 s on 8 vCPUs (AMD EPYC).", "single points of a molecule in VASP, in r²SCAN+rVV10 (2 atoms): 183 s on 8 vCPUs (AMD EPYC).", "search over packings with the learned potential PET-MAD-S and D3, 2 runs (104 to 120 atoms): 550 to 678 s each on 32 vCPUs (AMD EPYC, Intel Xeon).", "rev-vdW-DF2 relaxation in VASP, with the learned potential PET-MAD-S choosing the steps, 12 runs (56 to 120 atoms): 1,974 to 12,259 s each on 32 vCPUs (AMD EPYC, Intel Xeon).", "rev-vdW-DF2 relaxation in VASP, with the learned potential PET-MAD-S choosing the steps, 5 runs (24 to 40 atoms): 867 to 2,120 s each on 16 vCPUs (AMD EPYC, Intel Xeon).", "single points in VASP, in rev-vdW-DF2, optB88-vdW, BEEF-vdW, 7 runs (56 to 120 atoms): 2,180 to 11,691 s each on 32 vCPUs (AMD EPYC, Intel Xeon).", "single points in VASP, in rev-vdW-DF2, optB88-vdW, BEEF-vdW, 3 runs (24 to 40 atoms): 1,826 to 2,850 s each on 16 vCPUs (AMD EPYC, Intel Xeon).", "single points in VASP, in r²SCAN+rVV10, 6 runs (24 to 120 atoms): 2,411 to 8,995 s each on 32 vCPUs (AMD EPYC).", "single points in VASP, in rev-vdW-DF2, with spin, 3 runs (56 to 120 atoms): 980 to 3,405 s each on 32 vCPUs (AMD EPYC).", "search over packings with the learned potential PET-MAD-S and D3 (56 atoms): 268 s on 16 vCPUs (Intel Xeon)."]}